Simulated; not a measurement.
{"formula": "LuCu6O8Br", "space_group": "Fm-3m", "property": "orbital make-up of the electronic states", "method": {"name": "r²SCAN, with Löwdin's projections of the states", "program": "our DFT code", "known_error": "In our tests on 61 crystals, our DFT code and VASP agreed within 0.05 eV on a centre and 1 point on a share nine times in ten, but another choice of orbitals often changes a share by 10 to 60% of itself, and typically moves a centre by 0.1 eV, or by 0.3 for an early metal's d and 0.7 for a metal's p."}, "notes": ["Our DFT code projects the states on free atoms' orbitals, made orthogonal by Löwdin's method, and our own script averages over energy, so counts and shares are approximate.", "A shell's centre is the mean energy of the middle 80% of its filled states, over all its element's atoms, and its marks are the means around their 10% and 90% points. Its count includes its share of the bonds, so a formally empty shell has one too.", "What a shell has below the lowest energy that is counted, as in the 2s bands of N, O and F, is left out, so its count can be short.", "Energies are from the Fermi level, and states are counted down to −12 eV. A shell may have gaps between its marks, so its centre is a mean and needn't be a level. Weight in a distant band can pull a mark far out, and the centre too.", "Densities of states are of both spins, and are converged to about 5%, except beside narrow peaks and in dips. Those at the Fermi level are averaged over about 0.1 eV, so beside a steep edge they take in its tail.", "The rest of the states lies in shells that aren't named, such as most elements' outer s, or in no orbital, as between the atoms. Most metals' empty p shells aren't projected on, so their neighbours' counts and shares take in part of that weight.", "The d shell of Lu is wide enough to take in part of the neighbours' states, so its weight in the filled states and at the Fermi level can be too high.", "r²SCAN puts Lu's filled 4f levels too high, so their centre is too shallow.", "These states are calculated without spin–orbit coupling, which would split Br 4p and Lu 4f.", "The remaining notes are on the crystal's structure and ground state.", "Without a U, r²SCAN can turn an insulating oxide or halide with moments into a metal.", "r²SCAN can give a metal moments that are too large, or that the real one lacks, and can choose the wrong order."], "caution": "The crystal's structure or ground state is in some doubt; see the notes after the results.", "values": {"filled_shells": {"Lu 5d": {"electrons_per_atom": 1.1, "centre_eV": -4.73, "lower_mark_eV": -6.8, "upper_mark_eV": -1.8}, "Lu 4f": {"electrons_per_atom": 14.0, "centre_eV": -2.51, "lower_mark_eV": -2.9, "upper_mark_eV": -2.0}, "Cu 3d": {"electrons_per_atom": 9.2, "centre_eV": -3.0, "lower_mark_eV": -5.6, "upper_mark_eV": -1.5}, "Br 4p": {"electrons_per_atom": 5.7, "centre_eV": -2.39, "lower_mark_eV": -4.0, "upper_mark_eV": -1.1}, "O 2p": {"electrons_per_atom": 5.0, "centre_eV": -4.14, "lower_mark_eV": -6.5, "upper_mark_eV": -1.3}}, "states_at_the_fermi_level_per_eV_per_atom": 0.12, "mean_states_per_eV_per_atom_in_ranges_from_the_fermi_level": {"−1.5 to 0 eV": 0.56, "−0.3 to 0 eV": 0.27, "0 to 0.3 eV": 0.16, "0 to 1.5 eV": 0.26}, "shares_at_the_fermi_level_percent": {"O 2p": 52, "Cu 3d": 41, "Br 4p": 1, "the rest": 5}, "states_at_the_fermi_level_per_eV_per_atom_of_its_element": {"Lu 5d": 0.009, "Lu 4f": 0.008, "Cu 3d": 0.13, "Br 4p": 0.027, "O 2p": 0.13}}, "structure": {"cell": {"a": 9.16}, "sites": [["Lu", "4a", 0, 0, 0], ["Cu", "24d", 0, 0.25, 0.25], ["Br", "4b", 0.5, 0.5, 0.5], ["O", "32f", 0.1434, 0.1434, 0.1434]], "relaxed_in": "r²SCAN", "starting_structure": "a guess, made by putting other elements into another crystal's structure, and relaxing or resizing it with learned potentials"}, "ground_state": {"method": "r²SCAN", "program": "our DFT code", "energy_above_hull_meV_per_atom": 0, "magnetic_order": "ferrimagnetic"}, "notes_on_the_results": {"notes": ["Within 1.5 eV of the Fermi level the density of states, per eV and atom and averaged over about 0.1 eV, is highest (1.33) at −1.35 eV. Within 1.5 eV of the Fermi level it is lowest (0.12) at the Fermi level.", "The remaining notes are on the crystal's structure and ground state.", "In its magnetic order, a distortion strains the crystal by up to 0.3% and shifts atoms by up to 0.03 Å, which is averaged out in the structure that is given."]}, "run_times": {"this_property": ["Our DFT code, r²SCAN single point with density of states (16 atoms, 7×7×7 k-mesh, 13×13×13 k-mesh for the density of states, spin-polarised): 2.0 min on 16 vCPUs (Intel Xeon)."]}}